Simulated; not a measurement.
{"formula": "AgTlAt2", "space_group": "I4/mcm", "property": "orbital make-up of the electronic states", "method": {"name": "r²SCAN+rVV10, with Löwdin's projections of the states", "program": "our DFT code", "known_error": "In our tests on 61 crystals, our DFT code and VASP agreed within 0.05 eV on a centre and 1 point on a share nine times in ten, but another choice of orbitals often changes a share by 10 to 60% of itself, and typically moves a centre by 0.1 eV, or by 0.3 for an early metal's d and 0.7 for a metal's p."}, "notes": ["Our DFT code projects the states on free atoms' orbitals, made orthogonal by Löwdin's method, and our own script averages over energy, so counts and shares are approximate.", "A shell's centre is the mean energy of the middle 80% of its filled states, over all its element's atoms, and its marks are the means around their 10% and 90% points. Its count includes its share of the bonds, so a formally empty shell has one too.", "Energies are from the valence-band top, and states are counted down to −12 eV, or −17 for Tl 6s, Tl 6p and At 6p. A shell may have gaps between its marks, so its centre is a mean and needn't be a level. Weight in a distant band can pull a mark far out, and the centre too.", "The shares of the highest filled and the lowest empty state are means over any states that are degenerate with them. Those within 0.3 eV can differ, since a flatter band nearby can outweigh that state.", "The rest of the states lies in shells that aren't named, such as most elements' outer s, or in no orbital, as between the atoms. Most metals' empty p shells aren't projected on, so their neighbours' counts and shares take in part of that weight.", "These states are calculated without spin–orbit coupling, which would split At 6p and Tl 6p, and could mix or swap the make-up of the band edges.", "The remaining notes are on the crystal's structure and ground state.", "Nearly all the compounds of At from which the hull is built are copies of like elements' compounds, so a missing competing phase is likelier than usual.", "Spin–orbit coupling, left out unless a result names it, is strong in At. In our r²SCAN tests it raised four astatides' formation energies by 0.2 eV per At atom, lowered KAtF₄'s by as much, and narrowed the astatides' gaps by up to 0.9 eV.", "The ground state's two gaps alone don't show whether spin–orbit coupling has inverted the bands.", "The gap in r²SCAN+rVV10 is typically 20 to 30% too narrow, by our tests.", "With spin–orbit coupling a gap in r²SCAN+rVV10 is usually too narrow, unless the bands are inverted, so it needn't be nearer the real one than the gap without."], "structure": {"cell": {"a": 8.449, "c": 7.834}, "sites": [["Ag", "4b", 0, 0.5, 0.25], ["Tl", "4a", 0, 0, 0.25], ["At", "8h", 0.1846, 0.6846, 0]], "relaxed_in": "r²SCAN+rVV10", "starting_structure": "a guess, made by putting other elements into another crystal's structure, with its cell estimated from like compounds, by learned potentials and a fit to DFT's volumes"}, "values": {"filled_shells": {"Ag 4d": {"electrons_per_atom": 9.9, "centre_eV": -3.06, "lower_mark_eV": -3.7, "upper_mark_eV": -1.4}, "Tl 6s": {"electrons_per_atom": 1.9, "centre_eV": -4.7, "lower_mark_eV": -5.9, "upper_mark_eV": -1.2}, "Tl 6p": {"electrons_per_atom": 1.0, "centre_eV": -3.7, "lower_mark_eV": -13.7, "upper_mark_eV": -1.2}, "At 6p": {"electrons_per_atom": 5.3, "centre_eV": -1.85, "lower_mark_eV": -4.0, "upper_mark_eV": -0.4}}, "shares_within_0.3_eV_of_the_valence_band_top_percent": {"At 6p": 75, "Ag 4d": 16, "Tl 6s": 7, "Tl 6p": 1, "the rest": 1}, "shares_within_0.3_eV_of_the_conduction_band_bottom_percent": {"Tl 6p": 78, "At 6p": 10, "Tl 6s": 1, "the rest": 11}, "shares_of_the_highest_filled_state_percent": {"At 6p": 67, "Tl 6s": 28, "Ag 4d": 4}, "shares_of_the_lowest_empty_state_percent": {"Tl 6p": 83, "At 6p": 7, "the rest": 10}}, "ground_state": {"method": "r²SCAN+rVV10", "program": "our DFT code", "energy_above_hull_meV_per_atom": 6, "magnetic_order": "none"}, "run_times": {"this_property": ["Our DFT code, r²SCAN+rVV10 single point with density of states (8 atoms, 5×5×5 k-mesh, 10×10×10 k-mesh for the density of states): 28 s on 16 vCPUs (Intel Xeon)."]}}